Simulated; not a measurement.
{"series": "Ti clusters on monolayer MoTe₂", "what_changes": "the number of atoms", "about": "These values are gathered from the members' own records, and the series may have further members that aren't given here. A pair of members is compared in the methods that have both. The methods disagree on it if two put it in opposite orders, each by more than any stated margin, and it's otherwise too close to tell if one is within that margin. Signs are counted likewise. A percentage is null where the mean size is within the margin. Agreement between methods doesn't show that they're right.", "quantities": [{"quantity": "binding of the last atom, against a lone adatom, in eV", "methods_and_checks": ["Slab DFT in our DFT code, on the lowest flat and heaped clusters that a search with learned potentials and DFT found. Each semilocal method relaxed those, and any hybrid's or VASP's values are single points. A positive binding is a gain. One that breaks or much stretches a bond of the slab counts as reacted, and is used only where no other was found, or where most clusters react. A cluster is heaped if an atom sits on top of others, or stands over 1.2 Å above one and clearly further from the slab, so an upright one counts. Any other is called flat, and can be tilted, puckered or even three-dimensional. Either may be a saddle. This method missed our own marks against measurements. In r²SCAN+rVV10, dimers' binding on metals had a median error of 47% (0.09 eV; always guessing the measured median gives 34%), too strong in 6 of 14, with the right sign in 10 of 11 changes over 0.1 eV. Lone atoms' binding, nearly all on metals, had a median error of 26% (0.53 eV; always guessing the measured median gives 15%), too strong in 21 of 26, with the right sign in 48 of 62 changes over 0.1 eV. Whether the flat cluster of six is the lower gave the observed wetting in 50 of 59 pairs, and wrongly said 'wets' in 9 and 'does not wet' in 0, while guessing that metals alone are wetted gets 50. No nitride, silica or passivated face was among these. The search can miss a form's lowest cluster, and the slab, its mesh or a sheet's cell can be too small. A search of twice the effort from another seed, on 25 random pairs whose surface mostly stays intact, ended over 0.1 eV lower for 8 of 129 structures and as much higher for 1 (by at most 1.2 eV, or 11% of that one's binding against free atoms). It found 6 forms that the first hadn't, and missed 3. With a denser mesh (and a metal one layer thicker) or a wider sheet, the binding per atom of 12 clusters of four against free atoms moved by at most 0.09 eV (2%). Heaped less flat moved by at most 0.11 eV (10% of its mean size), but for one case whose new search missed the lowest heap, by 2.0 eV."], "members": [{"member": "2 atoms", "note": "Its own record lists doubts.", "r²SCAN+rVV10": 0.78, "HSE06+D3(BJ)": 0.85}, {"member": "3 atoms", "note": "Its own record lists doubts.", "r²SCAN+rVV10": 1.69}, {"member": "4 atoms", "note": "A reacted structure lies 3.3 eV lower in r²SCAN+rVV10. Its own record lists doubts.", "r²SCAN+rVV10": 1.45}, {"member": "5 atoms", "note": "Its flat form's atoms differ in height by 1.1 Å, so that form isn't a level layer. Its own record lists doubts.", "r²SCAN+rVV10": 1.92}, {"member": "6 atoms", "note": "Its flat form's atoms differ in height by 1.2 Å, so that form isn't a level layer. Its own record lists doubts.", "r²SCAN+rVV10": 1.83}]}, {"quantity": "energy per atom over the bulk metal, in eV", "methods_and_checks": ["Slab DFT in our DFT code, on the lowest flat and heaped clusters that a search with learned potentials and DFT found. Each semilocal method relaxed those, and any hybrid's or VASP's values are single points. A positive binding is a gain. One that breaks or much stretches a bond of the slab counts as reacted, and is used only where no other was found, or where most clusters react. A cluster is heaped if an atom sits on top of others, or stands over 1.2 Å above one and clearly further from the slab, so an upright one counts. Any other is called flat, and can be tilted, puckered or even three-dimensional. Either may be a saddle. This method missed our own marks against measurements. In r²SCAN+rVV10, dimers' binding on metals had a median error of 47% (0.09 eV; always guessing the measured median gives 34%), too strong in 6 of 14, with the right sign in 10 of 11 changes over 0.1 eV. Lone atoms' binding, nearly all on metals, had a median error of 26% (0.53 eV; always guessing the measured median gives 15%), too strong in 21 of 26, with the right sign in 48 of 62 changes over 0.1 eV. Whether the flat cluster of six is the lower gave the observed wetting in 50 of 59 pairs, and wrongly said 'wets' in 9 and 'does not wet' in 0, while guessing that metals alone are wetted gets 50. No nitride, silica or passivated face was among these. The search can miss a form's lowest cluster, and the slab, its mesh or a sheet's cell can be too small. A search of twice the effort from another seed, on 25 random pairs whose surface mostly stays intact, ended over 0.1 eV lower for 8 of 129 structures and as much higher for 1 (by at most 1.2 eV, or 11% of that one's binding against free atoms). It found 6 forms that the first hadn't, and missed 3. With a denser mesh (and a metal one layer thicker) or a wider sheet, the binding per atom of 12 clusters of four against free atoms moved by at most 0.09 eV (2%). Heaped less flat moved by at most 0.11 eV (10% of its mean size), but for one case whose new search missed the lowest heap, by 2.0 eV."], "members": [{"member": "2 atoms", "note": "Its own record lists doubts.", "r²SCAN+rVV10": 2.67, "PBEsol": 2.88, "rev-vdW-DF2": 2.85}, {"member": "3 atoms", "note": "Its own record lists doubts.", "r²SCAN+rVV10": 2.23, "PBEsol": 2.14}, {"member": "4 atoms", "note": "A reacted structure lies 3.3 eV lower in r²SCAN+rVV10. Its own record lists doubts.", "r²SCAN+rVV10": 2.08, "PBEsol": 2.17, "rev-vdW-DF2": 2.12}, {"member": "5 atoms", "note": "Its flat form's atoms differ in height by 1.1 Å, so that form isn't a level layer. Its own record lists doubts.", "r²SCAN+rVV10": 1.89, "PBEsol": 1.93, "rev-vdW-DF2": 1.9}, {"member": "6 atoms", "note": "Its flat form's atoms differ in height by 1.2 Å, so that form isn't a level layer. Its own record lists doubts.", "r²SCAN+rVV10": 1.78, "PBEsol": 1.81, "rev-vdW-DF2": 1.78}]}, {"quantity": "heaped less flat, for the whole cluster (positive if flat is lower), in eV", "methods_and_checks": ["Slab DFT in our DFT code, on the lowest flat and heaped clusters that a search with learned potentials and DFT found. Each semilocal method relaxed those, and any hybrid's or VASP's values are single points. A positive binding is a gain. One that breaks or much stretches a bond of the slab counts as reacted, and is used only where no other was found, or where most clusters react. A cluster is heaped if an atom sits on top of others, or stands over 1.2 Å above one and clearly further from the slab, so an upright one counts. Any other is called flat, and can be tilted, puckered or even three-dimensional. Either may be a saddle. This method missed our own marks against measurements. In r²SCAN+rVV10, dimers' binding on metals had a median error of 47% (0.09 eV; always guessing the measured median gives 34%), too strong in 6 of 14, with the right sign in 10 of 11 changes over 0.1 eV. Lone atoms' binding, nearly all on metals, had a median error of 26% (0.53 eV; always guessing the measured median gives 15%), too strong in 21 of 26, with the right sign in 48 of 62 changes over 0.1 eV. Whether the flat cluster of six is the lower gave the observed wetting in 50 of 59 pairs, and wrongly said 'wets' in 9 and 'does not wet' in 0, while guessing that metals alone are wetted gets 50. No nitride, silica or passivated face was among these. The search can miss a form's lowest cluster, and the slab, its mesh or a sheet's cell can be too small. A search of twice the effort from another seed, on 25 random pairs whose surface mostly stays intact, ended over 0.1 eV lower for 8 of 129 structures and as much higher for 1 (by at most 1.2 eV, or 11% of that one's binding against free atoms). It found 6 forms that the first hadn't, and missed 3. With a denser mesh (and a metal one layer thicker) or a wider sheet, the binding per atom of 12 clusters of four against free atoms moved by at most 0.09 eV (2%). Heaped less flat moved by at most 0.11 eV (10% of its mean size), but for one case whose new search missed the lowest heap, by 2.0 eV."], "members": [{"member": "3 atoms", "note": "Its own record lists doubts.", "r²SCAN+rVV10": 1.45}, {"member": "4 atoms", "note": "A reacted structure lies 3.3 eV lower in r²SCAN+rVV10. Its own record lists doubts.", "r²SCAN+rVV10": -0.47, "PBEsol": -0.09, "rev-vdW-DF2": -0.32, "HSE06+D3(BJ)": 0.41}, {"member": "5 atoms", "note": "Its flat form's atoms differ in height by 1.1 Å, so that form isn't a level layer. Its own record lists doubts.", "PBEsol": -1.21, "rev-vdW-DF2": -1.22}, {"member": "6 atoms", "note": "Its flat form's atoms differ in height by 1.2 Å, so that form isn't a level layer. Its own record lists doubts.", "r²SCAN+rVV10": -1.66, "PBEsol": -1.42, "rev-vdW-DF2": -1.51, "HSE06+D3(BJ)": -1.31}]}]}